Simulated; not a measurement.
{"series": "Single impacts of Ar on bare Si₀.₅Ge₀.₅(100), with buckled dimers (p(2×2)), along the normal, aimed at a point 0.1 Å from the highest Si atom", "what_changes": "the impact's energy", "about": "These values are gathered from the members' own records, and the series may have further members that aren't given here. A pair of members is compared in the methods that have both. The methods disagree on it if two put it in opposite orders, each by more than any stated margin, and it's otherwise too close to tell if one is within that margin. Signs are counted likewise. A percentage is null where the mean size is within the margin. Agreement between methods doesn't show that they're right.", "quantities": [{"quantity": "the share of its energy that the projectile takes away, in %", "methods_and_checks": ["Each value is from one trajectory of a neutral atom into a slab at rest, by Born–Oppenheimer dynamics in VASP in the functional that is named. It hasn't been checked against measurements. The periodic cells are small, which can change what leaves and the damage. Such cells were tested against much larger ones with Ar, on a learned potential. Where either cell lost an atom off its top, both lost as many in about 70%. The counts of broken bonds differed by 28% of their mean. Bonds are judged by distance."], "members": [{"member": "15 eV", "note": "In r²SCAN: The Ar is reflected, and keeps 1.98 eV (13.2% of its energy). Nothing else leaves within 508 fs. Once relaxed, atoms of the slab that have moved by over 1 Å: 1 Ge and 1 Si (the deepest began 1.7 Å beneath the host's top). The furthest move is 2.03 Å. Bonds between its remaining atoms that are broken: 2 Ge–Si and 1 Ge–Ge. New ones: 2 Ge–Si, 1 Si–Si and 1 Ge–Ge (2.39 to 2.81 Å). Its own record lists a doubt.", "r²SCAN": 13.2}, {"member": "25 eV", "note": "In r²SCAN: The Ar is reflected, and keeps 2.35 eV (9.4% of its energy). Nothing else leaves within 452 fs. Once relaxed, atoms of the slab that have moved by over 1 Å: 1 Ge and 2 Si (the deepest began 5.9 Å beneath the host's top). The furthest move is 4.76 Å. Bonds between its remaining atoms that are broken: 7 Ge–Si, 2 Si–Si and 1 Ge–Ge. New ones: 6 Si–Si, 5 Ge–Si and 2 Ge–Ge (2.34 to 2.84 Å). Its own record lists a doubt.", "r²SCAN": 9.4}, {"member": "35 eV", "note": "In r²SCAN: The Ar is reflected, and keeps 1.75 eV (5.0% of its energy). Nothing else leaves within 321 fs. The impact reaches the slab's back, so the slab wasn't relaxed. Its own record lists a doubt.", "r²SCAN": 5.0}, {"member": "50 eV", "note": "In r²SCAN: The Ar is reflected, and keeps 0.98 eV (2.0% of its energy). Knocked out through the back: Si. The impact reaches the slab's back, so the slab wasn't relaxed. Its own record lists a doubt.", "r²SCAN": 2.0}]}, {"quantity": "the projectile's greatest depth beneath the host's highest atom, in Å", "methods_and_checks": ["Each value is from one trajectory of a neutral atom into a slab at rest, by Born–Oppenheimer dynamics in VASP in the functional that is named. It hasn't been checked against measurements."], "members": [{"member": "15 eV", "note": "Its own record lists a doubt.", "r²SCAN": -0.28}, {"member": "25 eV", "note": "Its own record lists a doubt.", "r²SCAN": -0.08}, {"member": "35 eV", "note": "Its own record lists a doubt.", "r²SCAN": 0.1}, {"member": "50 eV", "note": "Its own record lists a doubt.", "r²SCAN": 0.35}]}, {"quantity": "the greatest kinetic energy of any of the slab's atoms, in eV", "methods_and_checks": ["Each value is from one trajectory of a neutral atom into a slab at rest, by Born–Oppenheimer dynamics in VASP in the functional that is named. It hasn't been checked against measurements."], "members": [{"member": "15 eV", "note": "Its own record lists a doubt.", "r²SCAN": 8.85}, {"member": "25 eV", "note": "Its own record lists a doubt.", "r²SCAN": 17.65}, {"member": "35 eV", "note": "Its own record lists a doubt.", "r²SCAN": 26.78}, {"member": "50 eV", "note": "Its own record lists a doubt.", "r²SCAN": 40.64}]}, {"quantity": "the potential energy at the step with the greatest force on the projectile, in eV", "methods_and_checks": ["Single points in VASP on structures from one r²SCAN trajectory for each member, counted from the slab at rest and the projectile far away. All the methods share those structures, and what an impact leaves is partly chance, so their agreement doesn't make a jump between members a trend. No such energy has been checked against a measurement."], "members": [{"member": "15 eV", "note": "Its own record lists a doubt.", "r²SCAN": 8.0, "r²SCAN+rVV10": 7.86, "PBEsol": 7.57, "RPBE": 8.52}, {"member": "25 eV", "note": "Its own record lists a doubt.", "r²SCAN": 12.47, "r²SCAN+rVV10": 12.32, "PBEsol": 11.96, "RPBE": 13.05, "HSE06": 12.56}, {"member": "35 eV", "note": "Its own record lists a doubt.", "r²SCAN": 16.82, "r²SCAN+rVV10": 16.68, "PBEsol": 16.28, "RPBE": 17.43}, {"member": "50 eV", "note": "Its own record lists a doubt.", "r²SCAN": 23.42, "r²SCAN+rVV10": 23.28, "PBEsol": 22.77, "RPBE": 24.05}], "agreement": {"margin": 0.2, "all methods": {"on_each_member's_sign": {"agree": 4, "disagree": 0}, "on_each_pair's_order": {"agree": 6, "disagree": 0}}, "r²SCAN+rVV10 against r²SCAN": {"on_each_member's_sign": {"agree": 4, "disagree": 0}, "on_each_pair's_order": {"agree": 6, "disagree": 0}, "mean_difference": -0.143, "mean_absolute_difference_as_percent_of_the_mean_size": 0.9, "mean_absolute_difference_in_changes_between_members_as_percent_of_their_mean_size": 0.1}, "PBEsol against r²SCAN": {"on_each_member's_sign": {"agree": 4, "disagree": 0}, "on_each_pair's_order": {"agree": 6, "disagree": 0}, "mean_difference": -0.533, "mean_absolute_difference_as_percent_of_the_mean_size": 3.5, "mean_absolute_difference_in_changes_between_members_as_percent_of_their_mean_size": 1.4}, "RPBE against r²SCAN": {"on_each_member's_sign": {"agree": 4, "disagree": 0}, "on_each_pair's_order": {"agree": 6, "disagree": 0}, "mean_difference": 0.585, "mean_absolute_difference_as_percent_of_the_mean_size": 3.9, "mean_absolute_difference_in_changes_between_members_as_percent_of_their_mean_size": 0.7}}}, {"quantity": "the lasting energy of the relaxed slab and of all that left it, in eV", "methods_and_checks": ["Single points in VASP on structures from one r²SCAN trajectory for each member, counted from the slab at rest and the projectile far away. All the methods share those structures, and what an impact leaves is partly chance, so their agreement doesn't make a jump between members a trend. No such energy has been checked against a measurement. The periodic cells are small, which can change what leaves and the damage. Such cells were tested against much larger ones with Ar, on a learned potential. Where either cell lost an atom off its top, both lost as many in about 70%. The counts of broken bonds differed by 28% of their mean. Bonds are judged by distance."], "members": [{"member": "15 eV", "note": "One k-point couples the damage to its periodic images, so each method's value includes +0.55 eV, by which a shifted 2×2 mesh changes r²SCAN's on the same structures. Its own record lists a doubt.", "r²SCAN": 2.09, "r²SCAN+rVV10": 2.02, "PBEsol": 1.63, "RPBE": 2.16}, {"member": "25 eV", "note": "One k-point couples the damage to its periodic images, so each method's value includes +0.88 eV, by which a shifted 2×2 mesh changes r²SCAN's on the same structures. Its own record lists a doubt.", "r²SCAN": 6.15, "r²SCAN+rVV10": 6.11, "PBEsol": 5.07, "RPBE": 5.09}, {"member": "35 eV", "note": "The impact reaches the slab's back, so the slab wasn't relaxed. Its own record lists a doubt."}, {"member": "50 eV", "note": "The impact reaches the slab's back, so the slab wasn't relaxed. Its own record lists a doubt."}], "agreement": {"margin": 0.3, "all methods": {"on_each_member's_sign": {"agree": 2, "disagree": 0}, "on_each_pair's_order": {"agree": 1, "disagree": 0}}, "r²SCAN+rVV10 against r²SCAN": {"on_each_member's_sign": {"agree": 2, "disagree": 0}, "on_each_pair's_order": {"agree": 1, "disagree": 0}, "mean_difference": -0.055, "mean_absolute_difference_as_percent_of_the_mean_size": 1.3, "mean_absolute_difference_in_changes_between_members_as_percent_of_their_mean_size": 0.7}, "PBEsol against r²SCAN": {"on_each_member's_sign": {"agree": 2, "disagree": 0}, "on_each_pair's_order": {"agree": 1, "disagree": 0}, "mean_difference": -0.77, "mean_absolute_difference_as_percent_of_the_mean_size": 18.7, "mean_absolute_difference_in_changes_between_members_as_percent_of_their_mean_size": 15.3}, "RPBE against r²SCAN": {"on_each_member's_sign": {"agree": 2, "disagree": 0}, "on_each_pair's_order": {"agree": 1, "disagree": 0}, "mean_difference": -0.495, "mean_absolute_difference_as_percent_of_the_mean_size": 13.7, "mean_absolute_difference_in_changes_between_members_as_percent_of_their_mean_size": 27.8}}}]}